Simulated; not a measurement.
{"subject": "a clean grain boundary", "material": "NiSi (MnP type)", "boundary": "(112) twin boundary", "method": "Plane-wave PAW DFT in our DFT code, at 0 K, without vibrations or spin–orbit coupling. The cell is a periodic bicrystal of 96 atoms, with two equivalent boundaries about 12 Å apart. r²SCAN relaxed its atoms (to 0.01 eV/Å, from a shaken start in place of the program's test for saddles) and its third vector, with the other two held at r²SCAN's bulk lattice. The boundary's energy is the bicrystal's excess over the perfect crystal, on the same k-points in the plane. The work of separation is the energy to part one boundary into two faces in the same repeat, so it has no plastic work and no larger reconstruction. The faces are as the cut leaves them, and may keep part of the boundary. r²SCAN relaxed the faces on a coarser mesh, and their energy is on the bicrystal's. The values in PBEsol and RPBE are single points on r²SCAN's structures, scaled evenly to each method's own bulk volume. The bicrystal's mesh has 70 k-points, a Gaussian smearing of 0.15 eV is extrapolated to none, and the smooth cutoff's middle is 480 eV in r²SCAN, 450 eV in PBEsol and 450 eV in RPBE. The search for lower electronic states was on for these energies.", "search": "Potentials only proposed the structures. 986 trials, many with annealing, varied the grains' slide and the boundary's number of atoms, in repeats of up to 2 coincidence cells, at the crystal's own composition. Most ran on the learned potential NEP89, and the learned potential PET-MAD ranked the best. The first two searches, which were independent, ended on the same energy. r²SCAN relaxed 5 candidates, and this is the lowest that ended soundly, or the simplest within 0.003 J/m² plus 0.7% of it. The cut is the weakest that the potential found among 85 flat and wavy ones.", "lab_check": "Our energies of conducting compounds' boundaries have no lab check, as we found no usable measurement.", "our_tests": "These are of samples from all our crystals. Of 62 boundaries searched again, about three times as long and from other seeds, 4 fell by 3 to 5% in energy and no other by over 1%. In 30, grains 1.7 times as thick changed the energy by 1.3% on average (at most 6.5%), and the excess volume by 0.03 Å (10% of its mean). Relaxing 13 again, with no symmetry and the program's own tolerances and test for saddles, left 12 within 0.5%, while one grain of the other transformed. On six, VASP's r²SCAN was within 3% of our DFT code's in the work of separation, and in the energy within 4%, or 0.003 J/m² for a twin of 0.02.", "doubts": ["Its work of separation is an upper bound, as a larger repeat or a further search may find a weaker cut."], "geometry": {"relation": "The upper grain is the lower one turned by 180° about the boundary's normal.", "disorientation_deg": 90, "lower_grain's_directions": {"x": "[1-10]"}, "r²SCAN_lattice_constants_A": [5.111, 3.345, 5.569], "space_group": "Pnma", "in_series": ["twins by 180° about the boundary's normal"]}, "boundary_energy_J_m2": {"r²SCAN": 0.905, "PBEsol": 0.908, "RPBE": 0.78}, "work_of_separation_J_m2": {"r²SCAN": 2.68, "PBEsol": 3.02, "RPBE": 2.1}, "agreement": "The methods agree on the sign of the boundary's energy, and span 14% of r²SCAN's value. The methods agree on the sign of the work of separation, and span 34% of r²SCAN's value.", "r²SCAN_form": {"about": "A bond joins unlike atoms within 2.94 Å, so any between like atoms go uncounted. An atom is disturbed if its nearest shells, of twelve or more atoms, lie, as a root mean square, over a tenth of the shortest bond from their places in either grain. A hole's radius is the distance from its middle to the nearest nucleus. Counts are for one boundary.", "excess_volume_A3_per_A2": 0.12, "repeat_in_coincidence_cells": 1, "repeat's_area_A2": 48.2, "the_boundary's_plane_is": "a glide plane", "disturbed_atoms_per_nm2": 37.3, "net_bonds_missing_per_nm2": 4.1, "bonds_cut_in_separation_per_nm2": 24.9, "shortest_distances_A": {"bicrystal": {"Ni–Ni": 2.59, "Ni–Si": 2.2, "Si–Si": 2.49}, "bulk": {"Ni–Ni": 2.64, "Ni–Si": 2.26, "Si–Si": 2.65}}, "roomiest_hole's_radius_A": {"bicrystal": 2.06, "bulk": 1.93}}, "r²SCAN_sites": {"about": "The 12 most disturbed of the boundary's unlike sites, and then the bulk's.", "columns": ["element", "height_over_the_boundary_A", "in_each_repeat", "bonds", "shortest_bond_A", "mean_bond_A", "voronoi_volume_A3", "bader_charge_e"], "rows": [["Si", 0.48, 2, 6, 2.2, 2.35, 12.9, 0.51], ["Ni", 0.72, 2, 5, 2.26, 2.31, 12.4, -0.44], ["Si", 1.02, 2, 5, 2.22, 2.27, 12.1, 0.58], ["Ni", 0.88, 2, 6, 2.24, 2.38, 12.4, -0.36], ["Si", 1.16, 2, 6, 2.28, 2.4, 13.0, 0.39], ["Ni", 1.25, 2, 6, 2.22, 2.37, 11.9, -0.49], ["Si", 1.43, 2, 6, 2.28, 2.35, 12.5, 0.46], ["Ni", 1.44, 2, 6, 2.2, 2.28, 10.8, -0.74], ["Si", 2.52, 2, 6, 2.26, 2.34, 12.4, 0.53], ["Si", 2.91, 2, 6, 2.27, 2.31, 12.1, 0.53], ["Ni", 2.75, 2, 6, 2.28, 2.36, 11.7, -0.45], ["Si", 3.3, 2, 6, 2.29, 2.33, 12.3, 0.54], ["Ni", "bulk", null, 6, 2.26, 2.34, 11.5, -0.53], ["Si", "bulk", null, 6, 2.26, 2.34, 12.3, 0.53]]}, "r²SCAN_other_forms": [{"repeat_in_coincidence_cells": 1, "boundary_energy_J_m2": 0.903, "excess_volume_A3_per_A2": 0.12}, {"repeat_in_coincidence_cells": 1, "boundary_energy_J_m2": 0.904, "excess_volume_A3_per_A2": 0.14}], "r²SCAN_structure": {"about": "The relaxed bicrystal, in Cartesian Å. One boundary lies at z = 11.97, and the other at about 0.", "cell": [[6.108, 0.0, 0.0], [2.445, 7.896, 0.0], [0.0, 0.0, 23.931]], "atoms": ["Si 6.17 5.99 0.48", "Ni 0.85 0.15 0.72", "Ni 1.94 4.34 0.88", "Si 4.17 3.47 1.02", "Si 6.77 2.38 1.16", "Ni 2.91 1.66 1.25", "Si 4.71 0.21 1.43", "Ni 4.14 5.66 1.44", "Si 4.62 7.72 2.52", "Ni 5.03 2.20 2.70", "Ni 6.32 6.17 2.75", "Si 2.42 5.38 2.91", "Ni 7.12 3.64 3.24", "Ni 8.44 7.66 3.26", "Si 4.91 4.45 3.30", "Si 2.77 2.15 3.51", "Si 6.41 1.77 4.45", "Ni 3.16 4.18 4.77", "Ni 2.02 0.28 4.77", "Si 6.72 7.38 4.78", "Si 3.05 6.45 5.17", "Ni 4.16 1.74 5.26", "Ni 5.32 5.68 5.27", "Si 7.01 4.13 5.49", "Si 4.60 3.77 6.47", "Ni 6.29 2.22 6.70", "Ni 7.45 6.16 6.70", "Si 2.44 1.45 6.79", "Si 4.89 0.51 7.18", "Ni 3.48 7.62 7.19", "Ni 2.34 3.72 7.20", "Si 5.19 6.12 7.52", "Si 2.73 5.74 8.46", "Si 6.69 3.45 8.66", "Ni 3.17 0.24 8.70", "Ni 4.49 4.26 8.73", "Si 3.08 2.52 9.05", "Ni 5.29 1.73 9.22", "Ni 6.58 5.70 9.26", "Si 0.88 0.18 9.45", "Ni 1.36 2.24 10.53", "Si 6.90 7.69 10.54", "Ni 2.59 6.23 10.72", "Si 4.84 5.52 10.80", "Si 7.44 4.42 10.94", "Ni 3.56 3.56 11.09", "Ni 4.65 7.75 11.25", "Si 5.44 1.91 11.49", "Si 2.39 1.91 12.44", "Ni 7.70 7.75 12.68", "Ni 6.62 3.56 12.84", "Si 4.38 4.42 12.99", "Si 1.78 5.52 13.13", "Ni 5.64 6.23 13.21", "Si 3.84 7.69 13.39", "Ni 4.41 2.24 13.40", "Si 3.94 0.18 14.48", "Ni 3.53 5.70 14.67", "Ni 2.24 1.73 14.71", "Si 6.13 2.52 14.88", "Ni 1.43 4.26 15.20", "Ni 0.11 0.24 15.23", "Si 3.64 3.45 15.27", "Si 5.78 5.74 15.47", "Si 2.14 6.12 16.41", "Ni 5.39 3.72 16.73", "Ni 6.53 7.62 16.74", "Si 1.83 0.51 16.75", "Si 5.50 1.45 17.14", "Ni 4.40 6.16 17.23", "Ni 3.24 2.22 17.23", "Si 1.54 3.77 17.46", "Si 3.96 4.13 18.44", "Ni 2.26 5.68 18.66", "Ni 1.10 1.74 18.67", "Si 6.11 6.45 18.76", "Si 3.67 7.38 19.15", "Ni 5.08 0.28 19.16", "Ni 6.22 4.18 19.16", "Si 3.36 1.77 19.48", "Si 5.82 2.15 20.42", "Si 1.86 4.45 20.63", "Ni 5.38 7.66 20.67", "Ni 4.06 3.64 20.69", "Si 5.48 5.38 21.02", "Ni 3.26 6.17 21.19", "Ni 1.97 2.20 21.23", "Si 7.67 7.72 21.41", "Ni 7.19 5.66 22.50", "Si 1.66 0.21 22.50", "Ni 5.97 1.66 22.68", "Si 3.72 2.38 22.77", "Si 1.12 3.47 22.91", "Ni 4.99 4.34 23.05", "Ni 3.91 0.15 23.21", "Si 3.11 5.99 23.45"]}, "run_times": ["search for the boundary's low forms, on the learned potential NEP89 (in LAMMPS) and the learned potential PET-MAD, 2 runs: 1,154 to 1,379 s each on 16 vCPUs (AMD EPYC).", "r²SCAN relaxation of the bulk, in our DFT code (8 atoms): 140 s on 16 vCPUs (AMD EPYC).", "r²SCAN relaxation of one form of the boundary, with single points of it and of the perfect crystal, in our DFT code, 4 runs (96 atoms): 328 to 610 s each on 16 vCPUs (AMD EPYC, Intel Xeon).", "r²SCAN relaxation of one form of the boundary, with single points of it and of the perfect crystal, in our DFT code (212 atoms): 443 s on 32 vCPUs (AMD EPYC).", "r²SCAN single points of the bicrystal and the perfect crystal, in our DFT code, 3 runs (96 atoms): 800 to 1,384 s each on 16 vCPUs (AMD EPYC).", "search for the weakest cut, on the learned potential PET-MAD (96 atoms): 255 s on 16 vCPUs (AMD EPYC).", "r²SCAN relaxation and single point of the cleaved cell, in our DFT code (96 atoms): 1,148 s on 32 vCPUs (AMD EPYC).", "PBEsol relaxation of the bulk, in our DFT code (8 atoms): 64 s on 16 vCPUs (AMD EPYC).", "PBEsol single points of the bicrystal and the perfect crystal, in our DFT code (96 atoms): 279 s on 16 vCPUs (AMD EPYC).", "PBEsol single point of the cleaved cell, in our DFT code (96 atoms): 456 s on 32 vCPUs (Intel Xeon).", "RPBE relaxation of the bulk, in our DFT code (8 atoms): 64 s on 16 vCPUs (AMD EPYC).", "RPBE single points of the bicrystal and the perfect crystal, in our DFT code (96 atoms): 330 s on 16 vCPUs (AMD EPYC).", "RPBE single point of the cleaved cell, in our DFT code (96 atoms): 358 s on 32 vCPUs (AMD EPYC)."]}